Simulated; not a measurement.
{"material": "amorphous Si₆₃La₂₇Sc₁₀ oxynitride with 20% N", "family": "silicate, aluminate and oxynitride glasses", "design": {"Al": 0, "Mg": 0, "Sr": 0, "La": 27, "Y": 0, "Sc": 10, "Ta": 0, "Ti": 0, "nitrogen": 20}, "nominal_atomic_percent": {"Si": 23.77, "La": 10.19, "Sc": 3.77, "O": 49.81, "N": 12.45}, "method": "One small cell of this glass, which a learned potential quenched from the melt. r²SCAN in the DFT code relaxed the atoms without spin, in a cell whose volume the potential had set, and HSE06 was run on the result. A gap lies between a cell's highest filled and lowest empty levels at Γ, so tail and defect states count. The formation energy is from the elements' crystals and O₂ and N₂ molecules, with no correction. The quench is many orders of magnitude faster than any real melt's, and the glass has no hydrogen or pores, so a deposited film may be denser or lighter. This composition may crystallise, unmix or lose nitrogen when it is really melted.", "check_against_measurements": "None of these values has been checked against measurements.", "atoms_in_the_cell": {"La": 9, "N": 10, "O": 41, "Sc": 3, "Si": 19}, "shows_crystalline_order": false, "formation_energy_ev_per_atom": -2.846, "r2scan_gap_ev": 3.273, "hse06_gap_ev": 4.426, "relaxation": {"converged": true, "steps": 5, "energy_change_ev": -0.118, "largest_force_left_ev_per_angstrom": 0.057}, "structure_from_the_learned_potential": {"cubic_cell_side_angstrom": 10.446, "positions_angstrom": {"La": [[3.239, 2.902, 0.776], [9.925, 3.551, 3.104], [10.331, 8.4, 9.829], [5.575, 1.346, 4.256], [2.472, 7.003, 1.635], [1.49, 0.022, 2.982], [4.904, 4.244, 7.699], [3.882, 7.793, 6.048], [0.766, 2.171, 6.788]], "N": [[7.517, 10.39, 8.4], [8.493, 8.498, 6.523], [8.237, 7.98, 2.911], [6.155, 9.602, 2.239], [4.064, 3.424, 4.444], [3.675, 9.519, 7.918], [6.194, 6.745, 1.252], [8.375, 5.279, 6.488], [0.018, 6.033, 3.293], [6.529, 3.385, 5.387]], "O": [[4.162, 1.099, 2.305], [6.069, 8.087, 6.909], [0.361, 8.5, 2.035], [3.948, 5.196, 1.495], [8.527, 3.927, 1.106], [6.024, 5.009, 3.268], [0.366, 6.549, 6.066], [5.855, 5.556, 9.225], [9.626, 6.514, 8.599], [1.706, 0.995, 0.684], [5.461, 1.299, 7.202], [10.164, 0.21, 6.709], [7.828, 2.605, 7.484], [9.597, 6.641, 0.861], [4.532, 7.73, 9.842], [1.506, 4.49, 4.94], [4.367, 10.208, 0.074], [0.494, 3.278, 0.233], [8.573, 9.806, 0.44], [2.94, 1.681, 7.196], [2.164, 8.627, 10.098], [9.511, 10.118, 4.211], [2.931, 3.865, 9.035], [2.339, 7.012, 4.293], [7.402, 1.917, 2.552], [2.978, 5.96, 7.604], [1.422, 5.846, 9.998], [5.264, 5.665, 5.76], [9.827, 1.106, 9.613], [5.93, 3.714, 1.032], [7.606, 0.52, 5.798], [9.338, 3.046, 5.324], [1.923, 3.555, 2.577], [7.359, 1.788, 10.365], [3.386, 9.073, 2.272], [10.0, 1.321, 1.911], [7.19, 7.891, 9.23], [1.619, 1.958, 4.5], [4.073, 10.329, 5.451], [0.539, 4.606, 7.866], [5.886, 7.604, 4.059]], "Sc": [[8.306, 10.171, 2.453], [7.256, 7.06, 5.481], [9.887, 5.009, 10.194]], "Si": [[9.847, 5.795, 7.159], [3.963, 0.445, 7.009], [3.638, 9.086, 9.524], [2.011, 5.166, 8.627], [1.047, 6.083, 4.635], [7.325, 2.826, 1.196], [7.102, 1.142, 7.245], [5.995, 6.995, 9.959], [8.255, 0.538, 9.827], [4.593, 10.056, 1.708], [6.56, 7.939, 2.589], [5.409, 4.427, 4.669], [9.037, 9.957, 5.779], [0.263, 1.692, 0.462], [9.686, 7.273, 2.4], [5.554, 5.21, 1.725], [2.436, 3.357, 4.118], [8.025, 3.645, 6.107], [7.312, 8.716, 7.783]]}}, "structure_relaxed_by_dft": {"cubic_cell_side_angstrom": 10.446, "positions_angstrom": {"La": [[3.241, 2.891, 0.791], [9.898, 3.514, 3.164], [10.36, 8.388, 9.847], [5.557, 1.356, 4.265], [2.519, 7.013, 1.642], [1.472, 0.04, 2.979], [4.934, 4.27, 7.692], [3.897, 7.802, 6.018], [0.76, 2.155, 6.828]], "N": [[7.509, 10.389, 8.378], [8.468, 8.513, 6.489], [8.243, 8.011, 2.901], [6.141, 9.613, 2.25], [4.058, 3.45, 4.426], [3.673, 9.522, 7.915], [6.195, 6.759, 1.259], [8.405, 5.258, 6.504], [10.376, 6.024, 3.346], [6.537, 3.412, 5.369]], "O": [[4.15, 1.108, 2.304], [6.071, 8.049, 6.947], [0.381, 8.46, 2.027], [3.965, 5.177, 1.512], [8.542, 3.919, 1.117], [6.045, 5.024, 3.263], [0.386, 6.547, 6.104], [5.912, 5.566, 9.241], [9.633, 6.499, 8.622], [1.692, 0.989, 0.665], [5.458, 1.297, 7.153], [10.176, 0.192, 6.674], [7.808, 2.591, 7.48], [9.579, 6.625, 0.861], [4.558, 7.739, 9.838], [1.481, 4.5, 4.918], [4.353, 10.219, 0.081], [0.497, 3.264, 0.19], [8.558, 9.809, 0.426], [2.941, 1.687, 7.208], [2.183, 8.623, 10.096], [9.488, 10.134, 4.183], [2.954, 3.861, 9.049], [2.301, 7.023, 4.285], [7.399, 1.928, 2.551], [2.984, 5.964, 7.614], [1.443, 5.841, 10.003], [5.251, 5.68, 5.747], [9.818, 1.107, 9.592], [5.94, 3.707, 1.038], [7.59, 0.521, 5.771], [9.331, 2.999, 5.356], [1.906, 3.514, 2.573], [7.357, 1.788, 10.367], [3.389, 9.081, 2.292], [9.973, 1.313, 1.882], [7.224, 7.905, 9.24], [1.628, 1.966, 4.529], [4.038, 10.328, 5.447], [0.559, 4.599, 7.876], [5.891, 7.61, 4.057]], "Sc": [[8.295, 10.206, 2.432], [7.24, 7.045, 5.492], [9.911, 5.015, 10.205]], "Si": [[9.873, 5.774, 7.185], [3.943, 0.445, 7.0], [3.654, 9.091, 9.521], [2.037, 5.15, 8.636], [1.017, 6.096, 4.646], [7.338, 2.83, 1.195], [7.089, 1.135, 7.217], [6.02, 7.008, 9.962], [8.241, 0.538, 9.809], [4.582, 10.069, 1.709], [6.566, 7.952, 2.593], [5.407, 4.442, 4.655], [9.031, 9.975, 5.751], [0.25, 1.687, 0.444], [9.675, 7.266, 2.408], [5.57, 5.212, 1.721], [2.428, 3.366, 4.122], [8.025, 3.637, 6.116], [7.323, 8.703, 7.783]]}}, "run_times": ["a learned potential's quench at 7 K/ps in LAMMPS, 4 melts to a run, 4 runs (400 to 403 atoms): 2,684 to 2,758 s each on 4 vCPUs (Intel Xeon).", "a learned potential's quench of 6 small cells in LAMMPS (82 atoms): 300 s on 4 vCPUs (AMD EPYC).", "r²SCAN relaxation, 6 runs (77 to 82 atoms): 40 to 132 s each on 16 vCPUs (AMD EPYC, Intel Xeon).", "r²SCAN single point, 6 runs (77 to 82 atoms): 7 to 20 s each on 16 vCPUs (AMD EPYC, Intel Xeon).", "HSE06 single point, 6 runs (77 to 82 atoms): 17 to 31 s each on 16 vCPUs (AMD EPYC, Intel Xeon)."]}